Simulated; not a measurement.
{"series": "Local modes of N_S–Ta_W in bulk 2H-WS₂, by charge", "what_changes": "the charge", "about": "These values are gathered from the members' own records, and the series may have further members that aren't given here. A pair of members is compared in the methods that have both. The methods disagree on it if two put it in opposite orders, each by more than any stated margin, and it's otherwise too close to tell if one is within that margin. Signs are counted likewise. A percentage is null where the mean size is within the margin. Agreement between methods doesn't show that they're right.", "quantities": [{"quantity": "the harmonic wavenumber of the highest local vibrational mode of the defect's light atoms and their neighbours, in cm⁻¹", "methods_and_checks": ["Plane-wave PAW DFT in VASP, by finite displacements, in cells of 64 to 224 sites. Each method relaxes the defect itself, on one fixed lattice. A mode counts as local only outside the host's phonon bands, so a defect with none may still vibrate faster than one whose mode lies in a gap between them. Another method's value is for the mode that is highest in r²SCAN, though it may not be that method's own highest. It's r²SCAN's value times their ratio, which may be from a smaller cell or fewer k-points. A small v is a vacancy. For modes of heavier atoms, r²SCAN passed a check against 45 measured lines in semiconductors, with none in an oxide. It found no mode for one. Its harmonic values of the rest were 2.0% off on average and 9% at worst, and its changes between defects in one host were 8% off, with the right sign in 269 of the 270 that were over 3%. HSE06 was about 2% off, and PBEsol and RPBE 3 to 4% too low."], "members": [{"member": "-1", "note": "In r²SCAN it lies 38% above the host's phonon bands. The light atom with the largest share is N (92%), which is nearest to W at 2.01 Å and W at 2.01 Å.", "r²SCAN": 618.0, "HSE06": 627.0, "PBEsol": 606.0, "RPBE": 598.0}, {"member": "0", "note": "In r²SCAN it lies 41% above the host's phonon bands. The light atom with the largest share is N (93%), which is nearest to W at 1.99 Å and W at 1.99 Å.", "r²SCAN": 633.0, "HSE06": 645.0, "PBEsol": 621.0, "RPBE": 614.0}], "agreement": {"margin": 10.0, "all methods": {"on_each_member's_sign": {"agree": 2, "disagree": 0}, "on_each_pair's_order": {"agree": 1, "disagree": 0}}, "HSE06 against r²SCAN": {"on_each_member's_sign": {"agree": 2, "disagree": 0}, "on_each_pair's_order": {"agree": 1, "disagree": 0}, "mean_difference": 10.5, "mean_absolute_difference_as_percent_of_the_mean_size": 1.7, "mean_absolute_difference_in_changes_between_members_as_percent_of_their_mean_size": 20.0}, "PBEsol against r²SCAN": {"on_each_member's_sign": {"agree": 2, "disagree": 0}, "on_each_pair's_order": {"agree": 1, "disagree": 0}, "mean_difference": -12.0, "mean_absolute_difference_as_percent_of_the_mean_size": 1.9, "mean_absolute_difference_in_changes_between_members_as_percent_of_their_mean_size": 0.0}, "RPBE against r²SCAN": {"on_each_member's_sign": {"agree": 2, "disagree": 0}, "on_each_pair's_order": {"agree": 1, "disagree": 0}, "mean_difference": -19.5, "mean_absolute_difference_as_percent_of_the_mean_size": 3.1, "mean_absolute_difference_in_changes_between_members_as_percent_of_their_mean_size": 6.7}}}]}